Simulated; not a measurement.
{"series": "Adsorption of the methylsilanes on Si₀.₅Ge₀.₅(100)-(2×1), with one Cl on each dimer atom", "what_changes": "the number of methyl groups", "about": "These values are gathered from the members' own records, and the series may have further members that aren't given here. A pair of members is compared in the methods that have both. The methods disagree on it if two put it in opposite orders, each by more than any stated margin, and it's otherwise too close to tell if one is within that margin. Signs are counted likewise. A percentage is null where the mean size is within the margin. Agreement between methods doesn't show that they're right.", "quantities": [{"quantity": "adsorption energy, in eV", "methods_and_checks": ["Plane-wave PAW DFT, with one adsorbate in a periodic slab's cell. A learned potential proposed the poses, r²SCAN+rVV10 relaxed the best, and the other functionals took its lowest structure, which they relaxed again on metals and left as it was elsewhere, so another form may be lower in them. Each value is for the lowest structure found in which the adsorbate stays whole, counted from the clean slab and the free adsorbate, and is negative for binding. A member that reacted in every start, or in effect in its lowest structure, is missing. Reactions weren't searched for and no barrier was calculated, so a member with no remark on a lower product may be only metastable too. Members can also differ in their cell, as each one's coverage shows, and unlike surfaces in their slab's thickness and in how fully they're ended."], "members": [{"member": "SiH4", "note": "0.8 per nm²; no bond to the surface; its class is unchecked against measurements", "r²SCAN+rVV10": -0.14, "rev-vdW-DF2": -0.13, "RPBE-D3": -0.13, "HSE06-D3": -0.18, "ωB97M-V": -0.16}, {"member": "SiHMe3", "note": "0.8 per nm²; no bond to the surface; its class is unchecked against measurements", "r²SCAN+rVV10": -0.27, "rev-vdW-DF2": -0.25, "RPBE-D3": -0.28, "HSE06-D3": -0.32, "ωB97M-V": -0.3}, {"member": "SiMe4", "note": "0.8 per nm²; no bond to the surface; its class is unchecked against measurements", "r²SCAN+rVV10": -0.29, "rev-vdW-DF2": -0.26, "RPBE-D3": -0.29, "HSE06-D3": -0.33, "ωB97M-V": -0.32}], "agreement": {"margin": 0.05, "all methods": {"on_each_member's_sign": {"agree": 3, "disagree": 0}, "on_each_pair's_order": {"agree": 2, "disagree": 0, "too_close_to_tell": 1}}, "rev-vdW-DF2 against r²SCAN+rVV10": {"on_each_member's_sign": {"agree": 3, "disagree": 0}, "on_each_pair's_order": {"agree": 2, "disagree": 0, "too_close_to_tell": 1}, "mean_difference": 0.02, "mean_absolute_difference_as_percent_of_the_mean_size": 8.6, "mean_absolute_difference_in_changes_between_members_as_percent_of_their_mean_size": 13.3}, "RPBE-D3 against r²SCAN+rVV10": {"on_each_member's_sign": {"agree": 3, "disagree": 0}, "on_each_pair's_order": {"agree": 2, "disagree": 0, "too_close_to_tell": 1}, "mean_difference": 0.0, "mean_absolute_difference_as_percent_of_the_mean_size": 2.9, "mean_absolute_difference_in_changes_between_members_as_percent_of_their_mean_size": 13.3}, "HSE06-D3 against r²SCAN+rVV10": {"on_each_member's_sign": {"agree": 3, "disagree": 0}, "on_each_pair's_order": {"agree": 2, "disagree": 0, "too_close_to_tell": 1}, "mean_difference": -0.0433, "mean_absolute_difference_as_percent_of_the_mean_size": 18.6, "mean_absolute_difference_in_changes_between_members_as_percent_of_their_mean_size": 6.7}, "ωB97M-V against r²SCAN+rVV10": {"on_each_member's_sign": {"agree": 3, "disagree": 0}, "on_each_pair's_order": {"agree": 2, "disagree": 0, "too_close_to_tell": 1}, "mean_difference": -0.0267, "mean_absolute_difference_as_percent_of_the_mean_size": 11.4, "mean_absolute_difference_in_changes_between_members_as_percent_of_their_mean_size": 6.7}}}]}